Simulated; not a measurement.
{"formula": "Ge2P2S6", "space_group": "P2_1/c", "property": "Bader charges", "method": {"name": "r²SCAN, with Bader's analysis of the density", "program": "our DFT code", "known_error": "In our tests on over 100 crystals, our DFT code's and VASP's mean charges of an element differed by 0.01 e in the median, and by about 0.3 e at most, in perchlorates, where our DFT code's match a calculation with all the electrons."}, "notes": ["A Bader charge is not an oxidation state: in a salt it's usually smaller, and in an alloy it also counts how the atoms share the space.", "Our own script averages the atoms' charges, and gives any maximum of the density on a bond between two like atoms of a non-metal or metalloid to those atoms.", "The remaining notes are on the crystal's structure and ground state.", "The gap in r²SCAN is typically 20 to 30% too narrow, by our tests."], "values": {"mean_charges_e": {"Ge": 0.94, "P": 1.26, "S": -0.73}, "mean_basin_volumes_Å3": {"Ge": 20.5, "P": 11.3, "S": 28.0}}, "structure": {"cell": {"a": 6.346, "b": 7.65, "c": 11.441, "beta": 123.63}, "sites": [["Ge", "4e", 0.2522, 0.1827, 0.2061], ["P", "4e", 0.3734, 0.6021, 0.4231], ["S", "4e", 0.1416, 0.0094, 0.732], ["S", "4e", 0.1818, 0.6905, 0.5076], ["S", "4e", 0.4017, 0.2006, 0.5665]], "relaxed_in": "r²SCAN", "starting_structure": "a guess, made by putting other elements into another crystal's structure, and relaxing or resizing it with learned potentials"}, "ground_state": {"method": "r²SCAN", "program": "our DFT code", "energy_above_hull_meV_per_atom": 46, "magnetic_order": "none"}, "notes_on_the_results": {"notes": ["The remaining notes are on the crystal's structure and ground state.", "Another structure of this formula, one built by analogy with a form of SnPS₃, in space group Pc, whose strongest bonds, judged by their lengths, form layers, lies 19 meV per atom below the crystal."]}, "run_times": {"this_property": ["Our DFT code, r²SCAN single point with Bader charges (20 atoms, 80 k-points): 13 s on 16 vCPUs (AMD EPYC)."]}}